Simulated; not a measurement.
{"formula": "Ga2AsS4", "space_group": "P4/nnc", "property": "phonon spectrum", "method": {"name": "harmonic phonons by finite displacements in r²SCAN", "program": "Our DFT code for the forces and phonopy 4.13 for the interpolation, with our own scripts for the force constants and sums", "known_error": "In our tests of r²SCAN, 11 of 136 crystals with a measured structure had an imaginary mode, and in 7 crystals whose lowest mode was at 20i to 73i cm⁻¹, VASP's lay within 9 cm⁻¹ of it."}, "notes": ["The force constants are from frozen waves at 6 distinct wavevectors, on a superlattice that is at least 14 Å across.", "The LO–TO splitting is from Born charges and ε∞ found by perturbation theory in our DFT code with r²SCAN.", "The zone's boundary is listed only where a wave doubles the cell.", "The dispersion's lines are in the reciprocal axes of the conventional cell, and run from Γ up to the wave that doubles the primitive cell. A point with * is interpolated, which is least sure for the lowest branches, and can make a real mode imaginary. At ζ = 0 the longitudinal modes have their shift for that direction.", "A negative frequency is an imaginary one.", "The remaining notes are on the crystal's structure and ground state.", "The gap in r²SCAN is typically 20 to 30% too narrow, by our tests."], "caution": "Some of these results are doubtful; see the notes after them.", "structure": {"origin_choice": 2, "cell": {"a": 7.228, "c": 12.093}, "sites": [["Ga", "4c", 0.25, 0.75, 0.75], ["Ga", "4d", 0.25, 0.75, 0], ["As", "4e", 0.25, 0.25, 0.138], ["S", "16k", 0.0745, 0.5886, 0.6264]], "relaxed_in": "r²SCAN", "starting_structure": "a guess, made by putting other elements into another crystal's structure, and relaxing or resizing it with learned potentials"}, "values": {"has_imaginary_modes": true, "most_imaginary_frequency_cm-1": -32, "most_imaginary_at": "Γ", "highest_frequency_cm-1": 407, "optical_frequencies_at_gamma_cm-1": [-32, -32, 34, 34, 37, 37, 50, 50, 69, 69, 82, 82, 90, 91, 98, 98, 106, 106, 108, 108, 109, 119, 119, 121, 121, 139, 145, 159, 160, 165, 165, 168, 168, 169, 169, 177, 177, 189, 194, 194, 199, 199, 200, 202, 212, 216, 226, 230, 239, 294, 294, 294, 298, 298, 301, 302, 302, 308, 308, 309, 314, 315, 319, 319, 330, 330, 330, 336, 336, 342, 342, 352, 352, 354, 357, 377, 383, 384, 390, 398, 407], "frequencies_at_zone_boundary_cm-1": {"Z": [-22, -22, -22, -22, 38, 38, 38, 38, 55, 55, 55, 55, 71, 71, 90, 90, 90, 90, 105, 105, 111, 111, 111, 111, 116, 116, 119, 119, 119, 119, 166, 166, 166, 166, 173, 173, 173, 173, 177, 177, 189, 189, 196, 196, 198, 198, 215, 215, 219, 219, 229, 229, 295, 295, 295, 295, 305, 305, 305, 305, 305, 305, 313, 313, 318, 318, 332, 332, 332, 332, 340, 340, 348, 348, 348, 348, 363, 363, 372, 372, 395, 395, 400, 400], "X": [25, 25, 42, 42, 47, 47, 56, 56, 75, 75, 83, 83, 87, 87, 90, 90, 99, 99, 107, 107, 110, 110, 113, 113, 115, 115, 116, 116, 120, 120, 150, 150, 154, 154, 160, 160, 176, 176, 193, 193, 200, 200, 201, 201, 213, 213, 225, 225, 229, 229, 234, 234, 294, 294, 297, 297, 299, 299, 303, 303, 311, 311, 311, 311, 316, 316, 320, 320, 342, 342, 342, 342, 351, 351, 358, 358, 369, 369, 373, 373, 376, 376, 398, 398], "R": [25, 25, 39, 39, 51, 51, 69, 69, 76, 76, 78, 78, 88, 88, 93, 93, 101, 101, 101, 101, 111, 111, 115, 115, 115, 115, 116, 116, 120, 120, 127, 127, 159, 159, 170, 170, 181, 181, 191, 191, 196, 196, 208, 208, 218, 218, 220, 220, 225, 225, 230, 230, 299, 299, 299, 299, 299, 299, 305, 305, 308, 308, 311, 311, 317, 317, 318, 318, 342, 342, 342, 342, 351, 351, 359, 359, 359, 359, 374, 374, 381, 381, 396, 396], "M": [50, 50, 58, 58, 59, 59, 76, 76, 81, 81, 94, 94, 94, 94, 95, 95, 103, 103, 104, 104, 108, 108, 112, 112, 114, 114, 117, 117, 121, 121, 128, 128, 140, 140, 172, 172, 188, 188, 198, 198, 198, 198, 218, 218, 225, 225, 229, 229, 230, 230, 233, 233, 294, 294, 295, 295, 303, 303, 305, 305, 310, 310, 314, 314, 316, 316, 323, 323, 348, 348, 349, 349, 358, 358, 359, 359, 361, 361, 368, 368, 377, 377, 384, 384], "A": [60, 60, 61, 61, 74, 74, 78, 78, 84, 84, 87, 87, 87, 87, 91, 91, 96, 96, 100, 100, 111, 111, 112, 112, 115, 115, 119, 119, 120, 120, 122, 122, 142, 142, 174, 174, 192, 192, 198, 198, 213, 213, 213, 213, 219, 219, 226, 226, 227, 227, 230, 230, 295, 295, 302, 302, 304, 304, 306, 306, 308, 308, 314, 314, 317, 317, 320, 320, 348, 348, 349, 349, 351, 351, 354, 354, 367, 367, 375, 375, 376, 376, 380, 380]}, "dispersion_cm-1": {"(ζ, 0, 0)": {"ζ = 0": [-32, -32, 0, 0, 0, 34, 34, 37, 50, 50, 69, 69, 72, 82, 90, 91, 98, 98, 101, 106, 106, 108, 109, 119, 119, 121, 121, 139, 139, 145, 159, 160, 165, 168, 168, 168, 169, 177, 177, 189, 194, 194, 199, 199, 200, 202, 212, 216, 222, 226, 230, 239, 294, 294, 294, 298, 298, 301, 302, 304, 308, 308, 309, 314, 315, 319, 319, 330, 330, 334, 336, 342, 342, 352, 352, 354, 357, 373, 377, 383, 384, 390, 398, 407], "ζ = 1/4*": [-21, 23, 26, 36, 38, 39, 53, 55, 61, 64, 66, 75, 80, 86, 86, 94, 97, 98, 102, 107, 107, 109, 111, 116, 117, 118, 124, 129, 136, 138, 147, 154, 155, 160, 165, 167, 172, 176, 180, 195, 196, 198, 201, 205, 208, 214, 215, 217, 225, 225, 232, 238, 294, 294, 295, 298, 300, 301, 302, 304, 309, 309, 310, 314, 315, 318, 318, 326, 336, 337, 341, 344, 346, 348, 352, 354, 362, 372, 377, 380, 380, 385, 396, 403], "ζ = 1/2": [25, 25, 42, 42, 47, 47, 56, 56, 75, 75, 83, 83, 87, 87, 90, 90, 99, 99, 107, 107, 110, 110, 113, 113, 115, 115, 116, 116, 120, 120, 150, 150, 154, 154, 160, 160, 176, 176, 193, 193, 200, 200, 201, 201, 213, 213, 225, 225, 229, 229, 234, 234, 294, 294, 297, 297, 299, 299, 303, 303, 311, 311, 311, 311, 316, 316, 320, 320, 342, 342, 342, 342, 351, 351, 358, 358, 369, 369, 373, 373, 376, 376, 398, 398]}, "(ζ, ζ, 0)": {"ζ = 0": [-32, -32, 0, 0, 0, 34, 34, 37, 50, 50, 69, 69, 72, 82, 90, 91, 98, 98, 101, 106, 106, 108, 109, 119, 119, 121, 121, 139, 139, 145, 159, 160, 165, 168, 168, 168, 169, 177, 177, 189, 194, 194, 199, 199, 200, 202, 212, 216, 222, 226, 230, 239, 294, 294, 294, 298, 298, 301, 302, 304, 308, 308, 309, 314, 315, 319, 319, 330, 330, 334, 336, 342, 342, 352, 352, 354, 357, 373, 377, 383, 384, 390, 398, 407], "ζ = 1/4*": [30, 37, 44, 50, 53, 60, 65, 66, 68, 70, 76, 78, 84, 86, 89, 96, 97, 98, 104, 106, 107, 109, 113, 113, 114, 115, 126, 129, 132, 136, 147, 148, 149, 154, 160, 167, 171, 179, 182, 194, 198, 200, 207, 209, 215, 218, 219, 220, 221, 225, 237, 241, 294, 294, 294, 298, 301, 301, 302, 304, 309, 310, 311, 314, 315, 317, 317, 326, 337, 342, 342, 347, 347, 349, 354, 356, 362, 372, 372, 377, 379, 381, 392, 399], "ζ = 1/2": [50, 50, 58, 58, 59, 59, 76, 76, 81, 81, 94, 94, 94, 94, 95, 95, 103, 103, 104, 104, 108, 108, 112, 112, 114, 114, 117, 117, 121, 121, 128, 128, 140, 140, 172, 172, 188, 188, 198, 198, 198, 198, 218, 218, 225, 225, 229, 229, 230, 230, 233, 233, 294, 294, 295, 295, 303, 303, 305, 305, 310, 310, 314, 314, 316, 316, 323, 323, 348, 348, 349, 349, 358, 358, 359, 359, 361, 361, 368, 368, 377, 377, 384, 384]}, "(0, 0, ζ)": {"ζ = 0": [-32, -32, 0, 0, 0, 34, 34, 37, 37, 50, 50, 69, 69, 82, 82, 90, 91, 98, 98, 106, 106, 108, 108, 109, 119, 119, 121, 121, 139, 145, 159, 160, 165, 165, 168, 168, 169, 169, 177, 177, 189, 194, 194, 199, 199, 201, 202, 212, 216, 226, 230, 239, 294, 294, 294, 298, 298, 302, 302, 308, 308, 309, 314, 315, 319, 319, 330, 330, 330, 336, 336, 342, 342, 352, 352, 354, 356, 357, 377, 383, 384, 390, 398, 407], "ζ = 1/4*": [-31, -31, 5, 5, 29, 29, 38, 42, 42, 51, 51, 64, 64, 85, 85, 88, 94, 95, 95, 107, 107, 110, 112, 112, 117, 117, 121, 121, 122, 135, 162, 165, 165, 167, 167, 171, 171, 176, 176, 178, 186, 194, 196, 197, 198, 199, 208, 214, 216, 226, 226, 236, 294, 294, 297, 297, 297, 303, 303, 307, 307, 310, 311, 316, 317, 319, 331, 331, 333, 335, 335, 344, 344, 347, 351, 351, 359, 364, 370, 379, 392, 392, 397, 406], "ζ = 1/2": [-22, -22, -22, -22, 38, 38, 38, 38, 55, 55, 55, 55, 71, 71, 90, 90, 90, 90, 105, 105, 111, 111, 111, 111, 116, 116, 119, 119, 119, 119, 166, 166, 166, 166, 173, 173, 173, 173, 177, 177, 189, 189, 196, 196, 198, 198, 215, 215, 219, 219, 229, 229, 295, 295, 295, 295, 305, 305, 305, 305, 305, 305, 313, 313, 318, 318, 332, 332, 332, 332, 340, 340, 348, 348, 348, 348, 363, 363, 372, 372, 395, 395, 400, 400]}}, "density_of_states": {"bin_width_cm-1": 25, "percent_of_modes": [1, 4, 7, 10, 12, 4, 5, 7, 8, 4, 0, 5, 14, 6, 8, 5, 0], "percent_imaginary": 0.3}, "mean_frequency_cm-1": null, "zero_point_energy_meV_per_atom": null, "vibrational_entropy_J_per_K_mol_atoms": null, "isochoric_heat_capacity_J_per_K_mol_atoms": null}, "ground_state": {"method": "r²SCAN", "program": "our DFT code", "energy_above_hull_meV_per_atom": 64, "magnetic_order": "none"}, "notes_on_the_results": {"notes": ["There are imaginary modes at 2 of the 6 wavevectors that were calculated. The lowest calculated mode is 32i cm⁻¹ at Γ. It has 64% of its kinetic energy on As, 20% on Ga and 16% on S, and moves the atoms mostly perpendicular to c. As moves furthest. So the crystal would distort at 0 K, unless zero-point motion prevents it. Heat can make such a structure stable, which harmonic phonons can't show.", "The optical frequencies at Γ are without the shift of the longitudinal modes, which takes none above the highest.", "The sums over the modes don't count as values, since they need every mode to be real. With every imaginary mode, which is 0.3% of all, taken as a real one of the same size, the sums over the zone give a mean frequency of 209 cm⁻¹, a zero-point energy of 39.0 meV per atom, and at 298 K an entropy of 30.7 and a heat capacity of 22.5 J/(K·mol of atoms). The lowest gap in the spectrum runs from 241 to 294 cm⁻¹."]}, "run_times": {"this_property": ["Our DFT code, r²SCAN single point (28 atoms, 64 k-points): 84 s on 4 vCPUs (Intel Xeon).", "Our DFT code, r²SCAN single point, 52 runs: from 21 s (28 atoms, 64 k-points) to 3.4 min (56 atoms, 32 k-points) on 16 vCPUs, summing to 55 min.", "Our DFT code, r²SCAN DFPT permittivity and Born charges with their ground state (28 atoms, 36 k-points, further k-points of its own for the field's response): 25 s on 16 vCPUs (AMD EPYC).", "phonopy, phonon spectrum and thermal properties from given force constants (28 atoms): 4 s on 4 vCPUs (AMD EPYC).", "phonopy, phonon density of states from given force constants (28 atoms): 2 s on 4 vCPUs (AMD EPYC).", "phonopy, phonon dispersion from given force constants (28 atoms): 2 s on 4 vCPUs (AMD EPYC).", "Together these used 15 vCPU-hours."]}}